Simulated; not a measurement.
{"property": "local vibrational modes of a defect", "host": "bixbyite Y₂O₃", "formula": "Y2O3", "defect": "Si on a site of Y", "symbol": "Si_Y", "charge": "+1", "space_group_of_the_host": "Ia-3", "series": ["Local modes of an atom on a site of Y in bixbyite Y₂O₃", "Local modes of Si_Y in bixbyite Y₂O₃, by charge", "Local modes of Si_Y(+1) across hosts"], "method": "Every value is calculated by DFT, and not measured, in the plane-wave PAW program VASP 6.6.1, and is in the meta-GGA r²SCAN unless it's under another method's name. The cell has 80 sites, on the lattice of r²SCAN in our DFT code, with one mean-value k-point, a cutoff of 500 eV and the PAW files O_GW_new, Si and Y_sv. Its charge has a uniform background, and its forces no correction for that. Each run began with a rough one in PBEsol, from neutral atoms, whose mismatch in charge can set off a BRMIX warning there. The form and spin that it starts from were the lowest at this charge in HSE06, in a search of many sites, shapes and spins in our DFT code, on an earlier build, in which this charge is stable for some Fermi levels. That leaves out states whose carrier spreads into the host's bands. Such a search misses a lower form in about 4% of cases. r²SCAN relaxed that start, and moved the light atom (Si#1) by ±0.02 Å along three axes. The other force constants began as the perfect supercell's in r²SCAN, with guessed springs for new bonds. Those that a local mode needs were then calculated, by further moves along it, until at least 95% of it lay along calculated moves. That analysis is by our own code. To compare methods, the screened hybrid HSE06 and the GGAs PBEsol and RPBE were each set to relax the defect in that cell, and to move it there along the highest of those modes, up to three (only the highest of a degenerate set), allowing for a small change in their shape. All keep that one lattice. Each method's own would change its values. There is no dispersion term, spin–orbit coupling, temperature or zero-point expansion of the lattice.", "lab_check": "For modes of heavier atoms, r²SCAN passed a check against 45 measured lines in semiconductors, with none in an oxide. It found no mode for one. Its harmonic values of the rest were 2.0% off on average and 9% at worst, and its changes between defects in one host were 8% off, with the right sign in 269 of the 270 that were over 3%. HSE06 was about 2% off, and PBEsol and RPBE 3 to 4% too low. Over both H and heavier atoms, 45 isotope shifts were 4.6% off. Most of the measured lines were read in abstracts, reviews and tables, and no mode in a gap of the host's bands was among them.", "known_error": "In 95 defects in oxides, nitrides and other crystals with wide gaps, a cell of about twice this size changed local modes by 0.5% on average and 2.6% at most, but for one that relaxed otherwise. A 2×2×2 k-mesh changed those of about 120 defects by 0.2% on average and 3% at most. Harder PAW files at 950 eV changed 115 defects' modes by 0.5% on average and 7% at most. Moving every atom changed three defects' by at most 0.2%. A mode near a band's edge can count as local in one cell and not in another, and one can be missed if it's weakly localised, above all in a gap, or if it lies mostly on a displaced neighbour. Under 1,000 cm⁻¹ HSE06's values, which come from its forces, are now and then rough. ", "definitions": "A local mode here lies outside the perfect crystal's phonon bands (over 1% above their top, or in a gap and 2.5% clear of them), and has at least 30% of its kinetic energy on the light atoms and their neighbours. The defect's other atoms may have modes of their own, which are given apart, and only where they were calculated and lie over 2% above the bands. The point group is that of the atoms within about 3 Å of the defect, to 0.05 Å. Modes that it makes degenerate are given as one, at their mean, since the cell's shape and its k-points can split them, and can lower the point group too. Wavenumbers are harmonic unless they're called anharmonic, and are for each element's commonest isotope. Whether a mode shows in infrared absorption or Raman scattering isn't calculated. A light atom's force constants and own wavenumbers are with every other atom held, along its three principal axes, and aren't lines of a spectrum. Its quartiles are those of the wavenumbers among which its kinetic energy along that axis is shared once all atoms move. Inside the host's bands these are rough, since they rest mostly on the perfect crystal's force constants, and are no sharp lines. A small v is a vacancy.", "structure_in_r²SCAN": {"shape": "One Si lies 0.35 Å from a 6-fold site of Y, with 4 O at 1.69 Å.", "point_group": "C2", "atoms_Å": {"Si#1": "0.000 0.000 0.000", "O#2": "-0.845 -1.005 -1.060", "O#3": "-0.845 1.004 1.061", "O#4": "1.040 0.917 -0.965", "O#5": "1.040 -0.917 0.966"}, "largest_force_left_eV/Å": 0.008}, "electrons_in_r²SCAN": {"net_spin_μB": 0, "least_gap_within_one_spin_at_the_k_point_eV": 4.47, "energies_of_other_net_spins_above_it_unrelaxed_eV": {"2 μB": 4.55}}, "top_of_the_host's_phonon_bands_in_r²SCAN": "619 cm⁻¹, from the force constants of a perfect cell of 160 sites. Those lack the long-range field of the longest longitudinal optical waves, which may lie higher, or in a gap. Without that field a gap among the optical bands can also close, and a mode in it then isn't listed.", "local_modes": [{"r²SCAN_wavenumber_cm⁻¹": 782, "degeneracy": 1, "lies": "26% above the host's phonon bands", "shares_of_its_kinetic_energy": {"Si#1": 0.47, "O#3": 0.17, "O#2": 0.17, "O#4": 0.06, "O#5": 0.05}, "moves_for_a_longest_of_1": {"Si#1": "0.00 -0.34 -0.94", "O#2": "0.38 0.47 0.52", "O#3": "-0.38 0.47 0.52", "O#4": "-0.26 -0.20 0.32", "O#5": "0.25 -0.20 0.31"}, "changes_of_bonds_with_those_moves": {"Si#1–O#3": 1.59, "Si#1–O#2": -1.59, "Si#1–O#4": -0.81, "Si#1–O#5": 0.8}, "direction_of_Si#1's_move": "20° from a ⟨100⟩ direction", "isotopes_in_r²SCAN": [{"change": "³⁰Si in place of ²⁸Si at Si#1", "wavenumber_cm⁻¹": 770, "shift_cm⁻¹": -12.1}], "by_method_cm⁻¹": {"r²SCAN": 782, "HSE06": 791, "PBEsol": 754, "RPBE": 756, "r²SCAN with harder PAW files at 950 eV": 776}, "methods'_range_as_%_of_their_mean": 4.8}, {"r²SCAN_wavenumber_cm⁻¹": 772, "degeneracy": 1, "lies": "25% above the host's phonon bands", "shares_of_its_kinetic_energy": {"Si#1": 0.32, "O#4": 0.32, "O#5": 0.29}, "moves_for_a_longest_of_1": {"Si#1": "-0.76 -0.03 0.00", "O#2": "0.13 0.07 0.08", "O#3": "0.12 -0.04 -0.06", "O#4": "0.63 0.55 -0.55", "O#5": "0.60 -0.52 0.52"}, "changes_of_bonds_with_those_moves": {"Si#1–O#3": -0.49, "Si#1–O#2": -0.55, "Si#1–O#4": 1.49, "Si#1–O#5": 1.4}, "direction_of_Si#1's_move": "2° from a ⟨100⟩ direction", "isotopes_in_r²SCAN": [{"change": "³⁰Si in place of ²⁸Si at Si#1", "wavenumber_cm⁻¹": 765, "shift_cm⁻¹": -7.8}], "by_method_cm⁻¹": {"r²SCAN": 772, "HSE06": 773, "PBEsol": 736, "RPBE": 748, "r²SCAN with harder PAW files at 950 eV": 767}, "methods'_range_as_%_of_their_mean": 4.9}, {"r²SCAN_wavenumber_cm⁻¹": 763, "degeneracy": 1, "lies": "23% above the host's phonon bands", "shares_of_its_kinetic_energy": {"Si#1": 0.41, "O#5": 0.23, "O#4": 0.19, "O#2": 0.05, "O#3": 0.05}, "moves_for_a_longest_of_1": {"Si#1": "-0.03 0.97 -0.26", "O#2": "-0.19 -0.33 -0.22", "O#3": "0.20 -0.33 -0.22", "O#4": "-0.50 -0.56 0.48", "O#5": "0.55 -0.61 0.53"}, "changes_of_bonds_with_those_moves": {"Si#1–O#3": -0.86, "Si#1–O#2": 0.83, "Si#1–O#4": -1.54, "Si#1–O#5": 1.66}, "direction_of_Si#1's_move": "15° from a ⟨100⟩ direction", "isotopes_in_r²SCAN": [{"change": "³⁰Si in place of ²⁸Si at Si#1", "wavenumber_cm⁻¹": 752, "shift_cm⁻¹": -10.5}], "by_method_cm⁻¹": {"r²SCAN": 763, "HSE06": 765, "PBEsol": 728, "RPBE": 738, "r²SCAN with harder PAW files at 950 eV": 759}, "methods'_range_as_%_of_their_mean": 4.9}, {"r²SCAN_wavenumber_cm⁻¹": 723, "degeneracy": 1, "lies": "17% above the host's phonon bands", "shares_of_its_kinetic_energy": {"O#3": 0.34, "O#2": 0.33, "Si#1": 0.11, "O#4": 0.09, "O#5": 0.09}, "moves_for_a_longest_of_1": {"Si#1": "0.43 0.00 0.00", "O#2": "-0.59 -0.58 -0.54", "O#3": "-0.60 0.59 0.55", "O#4": "0.25 0.33 -0.31", "O#5": "0.24 -0.33 0.30"}, "changes_of_bonds_with_those_moves": {"Si#1–O#3": 1.21, "Si#1–O#2": 1.2, "Si#1–O#4": 0.25, "Si#1–O#5": 0.24}, "isotopes_in_r²SCAN": [{"change": "³⁰Si in place of ²⁸Si at Si#1", "wavenumber_cm⁻¹": 720, "shift_cm⁻¹": -3.1}]}], "light_atoms_in_r²SCAN": [{"atom": "Si#1", "neighbours_Å": {"O#3": 1.687, "O#2": 1.687, "O#4": 1.689, "O#5": 1.69}, "principal_axes": [{"axis": "0.00 0.55 0.84", "force_constant_eV/Å²": 37.1, "own_wavenumber_cm⁻¹": 601, "quartiles_cm⁻¹": [290, 600, 780]}, {"axis": "1.00 0.05 -0.03", "force_constant_eV/Å²": 32.9, "own_wavenumber_cm⁻¹": 566, "quartiles_cm⁻¹": [200, 520, 770]}, {"axis": "-0.06 0.84 -0.55", "force_constant_eV/Å²": 32.0, "own_wavenumber_cm⁻¹": 558, "quartiles_cm⁻¹": [260, 480, 760]}]}], "bonds_by_method_Å": {"mean from Si#1 to O#3, O#2, O#4 and O#5": {"r²SCAN": 1.688, "HSE06": 1.686, "PBEsol": 1.702, "RPBE": 1.702, "r²SCAN with harder PAW files at 950 eV": 1.691}}, "host_crystal": {"primitive_cell_Å": ["5.3045 5.3045 5.3045", "5.3045 -5.3045 -5.3045", "-5.3045 5.3045 -5.3045"], "supercell_matrices": {"80 sites": [[1, 0, 1], [0, 1, 1], [-1, -1, 0]]}}, "run_times": ["r²SCAN relaxation, force constants and local modes, in VASP, in the small cell (80 atoms): 3,541 s on 16 vCPUs (AMD EPYC).", "HSE06 relaxation and displacements, in VASP, in the small cell (80 atoms): 4,756 s on 32 vCPUs (AMD EPYC).", "PBEsol relaxation and displacements, in VASP, in the small cell (80 atoms): 668 s on 16 vCPUs (AMD EPYC).", "RPBE relaxation and displacements, in VASP, in the small cell (80 atoms): 839 s on 16 vCPUs (AMD EPYC).", "r²SCAN relaxation and displacements, in VASP, in the small cell, with harder PAW files at 950 eV (80 atoms): 6,163 s on 16 vCPUs (AMD EPYC).", "r²SCAN single point at another spin, in VASP, in the small cell (80 atoms): 448 s on 16 vCPUs (AMD EPYC)."]}